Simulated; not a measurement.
{"reaction": "Ru(cymene)(tmm) + H → Ru(cyclo[C(CH(CH2)(CH3))CHCHC(CH3)CHCH])(tmm) + H2", "what": "Abstraction in the gas: H takes H from C.", "abbreviations": {"tmm": "trimethylenemethane, C4H6", "cymene": "p-cymene, C10H14"}, "about": "One reaction of two uncharged molecules in the gas. The first is a precursor for atomic layer or chemical vapour deposition, a fragment of one or the product of its earlier exchanges, and the other a co-reactant, etchant, by-product or radical that it may meet. Such reactions run where doses overlap, and are only analogues of those on a surface. The reaction was listed by rule, so the same pair may react faster in another way, and its molecules may never have been made. Each is taken as a monomer, though some, such as BH3 and many of Al's, dimerise. Formulas show which atoms are joined, and no multiple bonds.", "method": {"program": "PySCF 2.15.1, in Gaussian basis sets with density fitting. Elements beyond Kr have scalar-relativistic core potentials, and lighter ones no relativity.", "search": "The learned potential OrbMol-v2 searched each molecule's shapes, conformers and spins. It sought the path from random guesses with the bonds half made, and by drawing the free molecules together, and followed each saddle down on both sides. Isomers of one complex are taken to interconvert freely.", "structures": "The lowest few forms of each molecule and the lowest path's saddles were relaxed in ωB97X-D3(BJ), in def2-TZVP with def2-SVP on C and H. So were that path's intermediates, and the reactants' complex and the deepest one where the potential binds them by over 34 kJ/mol, in one whole spin. That functional also gave the harmonic vibrations (by finite differences), the dipoles, the Mayer bond orders and the Hirshfeld charges, whose free atoms are spherical, spin-restricted Hartree–Fock ones.", "energies": "Single points on those structures in def2-TZVPD, with no counterpoise correction. ωB97M-V is the main method, and each molecule has the spin that is lowest in it. Open shells are unrestricted, and so is a singlet saddle, pair's complex or molecule with a partly filled d shell, where ωB97X-D3(BJ) finds that lower. Those states were tested for stability only in that functional, from which the others start. The d⁰ molecules of Cr, Ru and Os were tested too, unless a doubt says otherwise, but are taken as open shells only where all four functionals prefer that by 8 kJ/mol or more, since exact exchange favours it. Other singlet molecules are restricted and untested. r²SCAN has no exact exchange, and usually puts barriers too low. Spin–orbit coupling is left out, but for the levels of free O, OH and halogen atoms, which are from separate first-order PBE0 runs in our DFT code.", "thermal_terms": "Ideal gases at 1 bar, of rigid rotors with unscaled harmonic vibrations, each in one conformer. The entropy of modes under about 100 cm⁻¹ is damped by Grimme's formula. All the methods share these terms.", "rates": "Transition-state theory from the free reactants over each saddle, with Eckart's tunnelling. That is in series with their meeting, as hard spheres 5 Å across, and with the products' parting, by detailed balance with such a meeting (or for a single product, with its falling apart at kT/h). They're forward rates, in the limit of high pressure, with any complex in a steady state. An error of 10 kJ/mol changes one eightfold at 300 °C. The shared entropies' error can be tenfold too, and isn't in the spread."}, "known_errors": ["Against measurements on small molecules, ωB97M-V missed three of our five marks. Its reaction enthalpies are off by 7 kJ/mol on average (8%) in 27 cases with no transition metal, which passed, and by 20 (24%) in 14 with one, which missed. Its 16 rates of abstraction are off threefold on average, which passed. Its 12 other rates are off twentyfold, and their changes between like cases by 106%, which missed. The worst are its only two of transition metals: Ti(NMe2)4 with NH3 is ten million times too slow, for no known reason, and Fe(CO)4 with H2, which changes spin, 20,000 times too fast. Its 20 activation energies are off by 7 kJ/mol (42%), which missed. In that order CCSD(T), which lacks that Ti case, is off by 6%, 16%, elevenfold, eightfold and 21%. Four more cases have no calculated rate. Nearly all the rates are of silanes and germanes, and none is of Mo, W, Ru, Rh or Ir, nor of an exchange between centres, a silylation, an addition to an oxo or a transfer of O.", "In 47 random cases with a rate, most of them small, a separate search from other random starts gave one over ten times higher in 1 (2%), by 300,000 times, and over ten times lower in 2.", "DFT refines only the potential's lowest saddle for a stage, unless that fails. "], "molecules": {"Ru(cymene)(tmm)": {"spin": "singlet", "reacting_bonds": ["C–H 1.10 Å, order 0.97"], "charges_e": ["Ru +0.34", "C -0.12"], "dipole_D": 2.53, "symmetry_number": 1}, "H": {"spin": "doublet", "dipole_D": 0.0, "symmetry_number": 1}, "Ru(cyclo[C(CH(CH2)(CH3))CHCHC(CH3)CHCH])(tmm)": {"spin": "doublet", "charges_e": ["Ru +0.34"], "dipole_D": 2.6, "symmetry_number": 1}, "H2": {"spin": "singlet", "reacting_bonds": ["H–H 0.76 Å, order 1.00"], "dipole_D": 0.0, "symmetry_number": 2}}, "reaction_enthalpy_at_298_K_kJ_mol": {"ωB97M-V": -7.8, "PW6B95-D3(BJ)": -11.0, "PBE0-D3(BJ)": -6.8, "r²SCAN-D4": -26.6, "range": "19.8 kJ/mol, 152% of their mean size", "signs": "agree"}, "of_which_zero_point_kJ_mol": -13.1, "reaction_entropy_at_298_K_J_mol_K": 23.7, "ωB97M-V_reaction_free_energy_at_1_bar_kJ_mol": {"100 °C": -16.8, "200 °C": -19.6, "300 °C": -22.5, "400 °C": -25.5}, "paths": [{"whole_spin": "doublet", "tries": 224, "path": "The lowest found. A lower one may exist.", "stages": [{"saddle_between": "the reactants' complex and the products' complex, by descents on the potential, whose saddle is like this one", "imaginary_mode_cm-1": "1368i", "enthalpy_over_the_free_reactants_at_298_K_kJ_mol": {"ωB97M-V": 38.6, "PW6B95-D3(BJ)": 29.2, "PBE0-D3(BJ)": 25.6, "r²SCAN-D4": 8.1, "range": "30.5 kJ/mol, 120% of their mean size", "signs": "agree"}, "of_which_zero_point_kJ_mol": -6.6, "entropy_at_298_K_J_mol_K": -96.4, "parting": ["C–H 1.40 Å, order 0.43"], "forming": ["H–H 0.92 Å, order 0.56"], "charge_on_the_first_reactants_atoms_e": 0.04, "spin_on_them": 0.62, "structure_Å": "Ru 0.00 0.00 0.00; C 1.56 -0.43 -1.43; H 2.17 -1.31 -1.21; H 2.12 0.45 -1.79; C 0.22 -0.62 -1.91; C -0.54 0.60 -2.00; H -0.04 1.49 -2.38; H -1.61 0.52 -2.24; C -0.48 -1.69 -1.26; H 0.07 -2.61 -1.03; H -1.54 -1.83 -1.47; C -2.42 2.22 0.70; H -3.25 1.61 0.33; H -2.78 2.86 1.52; H -2.09 2.88 -0.12; C -1.28 1.35 1.17; C -1.51 0.03 1.61; H -2.52 -0.38 1.58; C -0.42 -0.81 1.99; H -0.61 -1.85 2.23; C 0.92 -0.33 1.98; C 2.11 -1.20 2.37; H 2.96 -0.81 1.80; C 2.40 -1.00 3.85; H 2.63 0.03 4.16; H 3.60 -1.66 4.11; H 1.70 -1.49 4.54; C 1.93 -2.67 2.02; H 1.15 -3.15 2.64; H 2.87 -3.22 2.20; H 1.64 -2.79 0.97; C 1.13 1.02 1.57; H 2.15 1.40 1.49; C 0.06 1.86 1.19; H 0.26 2.87 0.83; H 4.41 -2.09 4.22"}], "lowest_complexes_found": [{"what": "the reactants' complex", "enthalpy_over_the_free_reactants_at_298_K_kJ_mol": {"ωB97M-V": 0.6, "PW6B95-D3(BJ)": -1.4, "PBE0-D3(BJ)": -1.3, "r²SCAN-D4": -1.9, "range": "2.5 kJ/mol, of values near zero", "signs": "too near zero to tell"}, "entropy_at_298_K_J_mol_K": -66.1, "parting": ["C–H 1.10 Å, order 0.97"], "forming": ["H–H 6.11 Å, order 0.00"], "charge_on_the_first_reactants_atoms_e": -0.02, "spin_on_them": 0.03}]}], "rates": {"°C": [100, 200, 300, 400], "log10_rate_constant_cm3_per_molecule_and_s": {"ωB97M-V": [-16.3, -15.2, -14.4, -13.8], "PW6B95-D3(BJ)": [-15.0, -14.2, -13.6, -13.1], "PBE0-D3(BJ)": [-14.5, -13.8, -13.2, -12.8], "r²SCAN-D4": [-12.1, -11.9, -11.7, -11.5], "range": [4.2, 3.3, 2.7, 2.3]}, "ωB97M-V_log10_chance_per_collision": [-7.6, -6.6, -5.9, -5.3], "ωB97M-V_limited_at_300_°C_by": "a saddle", "ωB97M-V_tunnelling_factor_at_the_highest_saddle": [3.8, 2.2, 1.7, 1.5]}, "run_times": ["search over shapes, conformers and spins, with the learned potential OrbMol-v2, 2 runs (34 to 35 atoms): 270 to 330 s each on 16 vCPUs (AMD EPYC).", "ωB97X-D3(BJ) relaxations and vibrations, and single points in four functionals, in PySCF, 2 runs (34 to 35 atoms): 7,254 to 9,365 s each on 16 vCPUs (AMD EPYC).", "ωB97X-D3(BJ) relaxations and vibrations, and single points in four functionals, in PySCF, 2 runs (1 to 2 atoms): 3 to 8 s each on 4 vCPUs (AMD EPYC).", "search over shapes, conformers and spins, with the learned potential OrbMol-v2 (2 atoms): 12 s on 4 vCPUs (Intel Xeon).", "search for a reaction's path, with the learned potential OrbMol-v2, 2 runs (36 atoms): 1,575 to 2,282 s each on 16 vCPUs (AMD EPYC).", "ωB97X-D3(BJ) saddle search and vibrations, and single points in four functionals, in PySCF (36 atoms): 8,779 s on 16 vCPUs (AMD EPYC).", "ωB97X-D3(BJ) relaxation of a complex, its vibrations, and single points in four functionals, in PySCF (36 atoms): 7,791 s on 16 vCPUs (AMD EPYC)."]}